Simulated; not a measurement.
{"formula": "SrNi4P6", "space_group": "C2/c", "property": "orbital make-up of the electronic states", "method": {"name": "r²SCAN, with Löwdin's projections of the states", "program": "our DFT code", "known_error": "In our tests on 61 crystals, our DFT code and VASP agreed within 0.05 eV on a centre and 1 point on a share nine times in ten, but another choice of orbitals often changes a share by 10 to 60% of itself, and typically moves a centre by 0.1 eV, or by 0.3 for an early metal's d and 0.7 for a metal's p."}, "notes": ["Our DFT code projects the states on free atoms' orbitals, made orthogonal by Löwdin's method, and our own script averages over energy, so counts and shares are approximate.", "A shell's centre is the mean energy of the middle 80% of its filled states, over all its element's atoms, and its marks are the means around their 10% and 90% points. Its count includes its share of the bonds, so a formally empty shell has one too.", "Energies are from the valence-band top, and states are counted down to −12 eV, or −17 for P 3p. A shell may have gaps between its marks, so its centre is a mean and needn't be a level. Weight in a distant band can pull a mark far out, and the centre too.", "The shares of the highest filled and the lowest empty state are means over any states that are degenerate with them. Those within 0.3 eV can differ, since a flatter band nearby can outweigh that state.", "The rest of the states lies in shells that aren't named, such as most elements' outer s, or in no orbital, as between the atoms. Most metals' empty p shells aren't projected on, so their neighbours' counts and shares take in part of that weight.", "The empty d shell of Sr is projected on for the shares, and not for the counts.", "The d shell of Sr is wide enough to take in part of the neighbours' states, so its weight in the filled states can be too high."], "caution": "The crystal's structure or ground state is in some doubt; see the notes after the results.", "structure": {"cell": {"a": 7.948, "b": 7.583, "c": 10.786, "beta": 90.76}, "sites": [["Sr", "4e", 0, 0.147, 0.25], ["Ni", "4a", 0, 0, 0], ["Ni", "4b", 0, 0.5, 0], ["Ni", "8f", 0.1979, 0.1891, 0.7509], ["P", "8f", 0.117, 0.4672, 0.6923], ["P", "8f", 0.1292, 0.2431, 0.9491], ["P", "8f", 0.2482, 0.125, 0.5544]], "relaxed_in": "r²SCAN", "starting_structure": "a guess, made by putting other elements into another crystal's structure, and relaxing or resizing it with learned potentials"}, "values": {"filled_shells": {"Ni 3d": {"electrons_per_atom": 8.8, "centre_eV": -2.34, "lower_mark_eV": -4.3, "upper_mark_eV": -1.2}, "P 3p": {"electrons_per_atom": 3.7, "centre_eV": -3.98, "lower_mark_eV": -8.0, "upper_mark_eV": -1.0}}, "shares_within_0.3_eV_of_the_valence_band_top_percent": {"P 3p": 61, "Ni 3d": 25, "Sr 4d": 2, "the rest": 12}, "shares_within_0.3_eV_of_the_conduction_band_bottom_percent": {"Ni 3d": 35, "P 3p": 31, "Sr 4d": 5, "the rest": 29}, "shares_of_the_highest_filled_state_percent": {"P 3p": 62, "Ni 3d": 30, "Sr 4d": 1, "the rest": 7}, "shares_of_the_lowest_empty_state_percent": {"Ni 3d": 34, "P 3p": 30, "Sr 4d": 3, "the rest": 34}}, "ground_state": {"method": "r²SCAN", "program": "our DFT code", "energy_above_hull_meV_per_atom": 82, "magnetic_order": "none"}, "notes_on_the_results": {"notes": ["The remaining notes are on the crystal's structure and ground state.", "In r²SCAN, a gap as narrow as this crystal's is often half the real one, or less."]}, "run_times": {"this_property": ["Our DFT code, r²SCAN single point with density of states, 2 runs (22 atoms, 108 k-points, 600-point k-mesh for the density of states): 1.7 to 2.2 min each on 16 vCPUs (Intel Xeon).", "Of these, the runs added for the analysis of the shells (methods run: r²SCAN) used 27 vCPU-minutes.", "Of these, the runs added for the analysis of the band edges (methods run: r²SCAN) used 35 vCPU-minutes.", "A calculation may also rest on runs that weren't added for it."]}}